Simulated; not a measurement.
{"material": "P2₁/c Ca₃WO₆(10-1) on P-4m2 AlInP₂(100) [zincblende (110)]", "family": "junctions of semiconductors and insulators", "design": {"substrate": "AlInP2", "film": "Ca3WO6", "fit": 1}, "method": "One abrupt interface between two stoichiometric slabs in vacuum, at 0 K, with the film strained to the substrate. Indices are on the axes of each space group's standard setting. Each crystal was relaxed beforehand in r²SCAN+rVV10 in VASP. The learned potential PET-MAD ranked its faces and endings, and with D3 chose the arrangement, and but for magnetic metals and some other magnets set the film's thinning and inner displacements and each slab's far face, which DFT holds as they are. r²SCAN+rVV10 in our DFT code (PAW, 480 eV, dipole correction) relaxed up to 6 Å on each side of the interface, and the same atoms of each slab alone, for up to three pairs of endings. The values are those of the pair with the highest work of separation less the cost of its two cuts, which is the potential's less what the bare slabs gain in DFT. Band edges are those of the unstrained bulk crystals in HSE06, plus any spin–orbit shift from r²SCAN in VASP, lined up by the atoms' potentials in each slab's middle, and followed to the interface along any field there.", "check_against_measurements": {"summary": "The valence offsets were compared with published measurements on 103 pairs, whatever face was measured, and the conduction offsets on 40, many of them derived from measured gaps. They were 0.91 and 0.93 eV off (root mean square). Half of the valence offsets were within 0.38 eV, but 19 missed by over 1 eV, and the worst by 3.9 eV. Sorted afterwards, those with a face that is said to be made neutral by a partly filled plane, or with a warning of a field, did no better than predicting no change, and those with a gap of over 6 eV were about 1.2 eV off. The work and the dipole are unchecked. About a fifth of the library was added after this comparison: most of its magnets, ordered alloys and semimetals, every crystal of over 24 atoms, and those with Pr, Nd or a noble gas.", "properties": {"valence offset": {"bar": "missed, with a mean error in a change of 0.92 eV, against a bar of 0.35 and 1.76 for predicting no change", "least_change_taken_as_resolved": "0.95 eV"}, "conduction offset": {"bar": "missed, with a mean error in a change of 0.70 eV, against a bar of 0.35 and 1.42 for predicting no change", "least_change_taken_as_resolved": "0.95 eV"}}}, "warnings": ["Under this face, AlInP₂'s ordered cell has planes with unlike shares of In and Al, where a random alloy's are alike. So its bare levels and the values belong to this ordering and ending, and needn't be the alloy's.", "AlInP₂ is a small ordered cell, which stands for a crystal whose mixed atoms are usually disordered. Its gap and band edges may differ from a random one's by a few tenths of an eV.", "Nothing tests how far the two crystals would react in time, or whether this interface could be grown. Other faces, endings or oxygen contents can give very different values."], "substrate": {"formula": "AlInP2", "space_group": "P-4m2", "lattice_lengths_A": [4.0, 4.0, 5.688], "face": "(100)", "cells_in_the_ending": 1, "outer_planes_before_relaxing": "AlP, InP at 2.0 Å", "on_the_relaxed_bare_face": "each element's outermost atom lies at a depth of 0.0 Å for P, 0.7 Å for Al and 2.1 Å for In", "hse06_gap_eV": 2.19, "r2scan_rvv10_gap_without_spin_orbit_coupling_eV": 1.84, "spin_orbit_coupling_included": true, "bare_ionisation_energy_eV": 5.96, "bare_electron_affinity_eV": 3.77}, "film": {"formula": "Ca3WO6", "space_group": "P2_1/c", "lattice_lengths_A": [5.518, 5.811, 9.664], "face": "(10-1)", "cells_in_the_ending": 1, "outer_planes_before_relaxing": "O₂, O at 0.5 Å, Ca₃W at 1.2 Å, O₂ at 2.0 Å", "on_the_relaxed_bare_face": "each element's outermost atom lies at a depth of 0.0 Å for O, 0.6 Å for Ca and 1.0 Å for W", "note": "The lattice lengths are the unstrained crystal's, and the bare levels the strained film's.", "hse06_gap_eV": 4.62, "r2scan_rvv10_gap_without_spin_orbit_coupling_eV": 3.63, "spin_orbit_coupling_included": true, "bare_ionisation_energy_eV": 7.3, "bare_electron_affinity_eV": 2.68}, "fit": "1 cell of Ca₃WO₆(10-1) on 2 of AlInP₂(100), with [010] along [001], in 45.5 Å² and 110 atoms; the film is strained by +0.4% and −2.1% in the plane and +1.0% along its normal", "values": {"valence_offset_eV": -3.02, "conduction_offset_eV": -0.59, "work_of_separation_J_per_m2": 1.88, "shortest_distance_across_A": 1.76, "interface_dipole_eV": -1.68, "alignment": "staggered (type II), with the lower conduction edge in Ca₃WO₆ and the higher valence edge in AlInP₂"}, "standard_errors": {}, "definitions": {"valence_offset_eV": "The film's valence edge less the substrate's.", "conduction_offset_eV": "The film's conduction edge less the substrate's.", "work_of_separation_J_per_m2": "The energy to part the interface into two relaxed slabs, with the film still strained.", "shortest_distance_across_A": "The shortest distance between an atom of the substrate and one of the film.", "interface_dipole_eV": "How far joining raises the film's levels against the substrate's, from where a common vacuum level puts them."}, "search": ["the learned potential PET-MAD, with D3's dispersion, relaxed 64 placings of 4 pairs of endings, and has a work of separation of 1.91 J/m² for this one", "AlInP₂ ends, before relaxing and in one cell of its face, in AlP, InP at 2.0 Å", "Ca₃WO₆ ends, before relaxing and in one cell of its face, in O₂, O at 0.5 Å, Ca₃W at 1.2 Å, O₂ at 2.0 Å", "AlInP₂'s indices are on its ordered cell's axes, and its (100) is the (110) face of its parent zincblende"], "other_endings": ["in the same DFT with Ca₃WO₆ ending in O, O₂ at 0.8 Å, Ca₃W at 1.6 Å, O₂ at 2.3 Å (the cut goes through a plane of O₂, and leaves it partly filled, with O), which ranks 0.58 J/m² behind: valence offset −2.47 eV, conduction offset −0.04 eV, dipole −0.96 eV and work of separation 1.44 J/m², with a bare ionisation energy of 7.47 eV for Ca₃WO₆ and O–Al nearest across (its joined cell's furthest atom, of O, moved 1.19 Å)", "in the same DFT with AlInP₂ ending in InP, AlP at 2.0 Å, which ranks 0.63 J/m² behind: valence offset −2.48 eV, conduction offset −0.05 eV, dipole −0.96 eV and work of separation 1.26 J/m², with a bare ionisation energy of 5.78 eV for AlInP₂ and O–In nearest across (its joined cell's furthest atom, of O, moved 0.63 Å)"], "bonding": "shortest distance across 1.76 Å (O–Al, the film's atom first); contacts within 1.17 times their covalent radii and 0.7 Å of both atoms' shortest: O–Al 4.4 per nm² at 1.76–1.84 Å, Ca–P 8.8 per nm² at 2.83–3.19 Å", "structure": {"cell_A": [[0.0, 5.688, 0.0], [-7.999, 0.0, 0.0], [0.0, 0.0, 51.84]], "symbols": "In P Al P In P Al P In P Al P In P Al P In P Al P In P Al P In P Al P In P Al P In P Al P In P Al P O O O Ca Ca W Ca O O O O O O Ca Ca W Ca O O O O O O Ca Ca W Ca O O O O O O Ca Ca W Ca O O O O O O Ca Ca W Ca O O O O O O Ca Ca W Ca O O O O O O Ca Ca W Ca O O O", "substrate_atoms": 40, "positions_from_the_learned_potential_A": [[-4.01, 5.27, 7.35], [-2.0, 3.94, 6.77], [-2.0, 2.82, 8.86], [-4.0, 1.53, 8.91], [-4.0, 5.67, 10.95], [-2.0, 4.11, 10.9], [-2.0, 2.84, 12.92], [-4.0, 1.55, 12.92], [-4.0, 0.0, 14.92], [-2.0, 4.14, 14.92], [-2.0, 2.84, 16.92], [-4.0, 1.55, 16.92], [-4.0, 0.0, 18.92], [-2.0, 4.14, 18.92], [-2.01, 2.82, 20.91], [-4.0, 1.53, 20.93], [-3.97, 0.01, 22.97], [-2.0, 4.13, 22.87], [-1.96, 2.84, 24.85], [-3.99, 1.54, 24.96], [-0.01, 5.27, 7.35], [-6.0, 3.94, 6.77], [-6.0, 2.82, 8.86], [-0.0, 1.53, 8.91], [-8.0, 5.67, 10.95], [-6.0, 4.11, 10.9], [-6.0, 2.84, 12.92], [0.0, 1.55, 12.92], [0.0, 0.0, 14.92], [-6.0, 4.14, 14.92], [-6.0, 2.84, 16.92], [0.0, 1.55, 16.92], [0.0, 0.0, 18.92], [-6.0, 4.14, 18.92], [-5.99, 2.84, 20.92], [-8.0, 1.56, 20.91], [-0.02, 5.68, 22.92], [-6.0, 4.18, 22.87], [-6.03, 2.75, 24.76], [-0.02, 1.4, 24.98], [-5.78, 1.8, 45.07], [-1.89, 1.21, 44.9], [-0.19, 4.87, 44.87], [-3.83, 2.48, 44.32], [-5.93, 5.44, 44.42], [-1.82, 5.26, 44.08], [-7.78, 2.51, 44.42], [-3.59, 4.83, 44.46], [-1.63, 3.48, 43.29], [-6.35, 3.58, 42.82], [-1.7, 0.27, 42.39], [-6.54, 0.83, 42.38], [-4.16, 2.0, 42.06], [-7.84, 4.88, 41.41], [-1.92, 2.34, 41.39], [-5.96, 2.36, 41.43], [-3.93, 5.54, 41.12], [-7.74, 2.64, 40.73], [-5.35, 3.92, 40.4], [-2.39, 4.14, 40.13], [-5.53, 1.33, 39.81], [-2.5, 1.08, 39.53], [-0.15, 5.48, 39.24], [-3.98, 2.65, 38.68], [-5.94, 5.18, 38.59], [-1.94, 5.18, 38.59], [-7.9, 2.02, 38.51], [-3.73, 4.89, 37.95], [-1.38, 3.6, 37.66], [-6.35, 3.34, 37.38], [-1.51, 0.5, 37.03], [-6.49, 0.75, 36.74], [-4.13, 2.05, 36.45], [-7.97, 4.86, 35.9], [-1.93, 2.34, 35.81], [-5.93, 2.34, 35.81], [-3.88, 5.5, 35.72], [-7.72, 2.63, 35.16], [-5.36, 3.93, 34.88], [-2.34, 4.18, 34.59], [-5.5, 1.33, 34.24], [-2.47, 1.08, 33.96], [-0.12, 5.48, 33.67], [-3.95, 2.65, 33.11], [-5.91, 5.18, 33.02], [-1.91, 5.18, 33.02], [-7.87, 2.02, 32.93], [-3.7, 4.89, 32.38], [-1.35, 3.6, 32.09], [-6.32, 3.34, 31.81], [-1.42, 0.55, 31.49], [-6.37, 0.7, 31.14], [-4.11, 2.07, 30.78], [-7.9, 4.89, 30.33], [-1.93, 2.34, 30.29], [-5.94, 2.35, 30.22], [-4.18, 5.48, 30.17], [-7.78, 2.59, 29.71], [-5.52, 3.93, 29.28], [-2.17, 4.45, 29.29], [-5.57, 1.36, 28.62], [-2.06, 1.41, 28.05], [-0.08, 5.15, 27.93], [-4.17, 2.85, 27.51], [-5.99, 5.61, 26.9], [-1.97, 5.3, 27.68], [-7.91, 2.79, 27.46], [-3.78, 5.14, 27.44], [-1.79, 3.88, 26.35], [-6.06, 3.49, 26.35]], "relaxed_positions_A": [[-4.01, 5.27, 7.35], [-2.0, 3.94, 6.77], [-2.0, 2.82, 8.86], [-4.0, 1.53, 8.91], [-4.0, 5.67, 10.95], [-2.0, 4.11, 10.9], [-2.0, 2.84, 12.92], [-4.0, 1.55, 12.92], [-4.0, 0.0, 14.92], [-2.0, 4.14, 14.92], [-2.0, 2.84, 16.92], [-4.0, 1.55, 16.92], [-4.0, 0.0, 18.92], [-2.0, 4.14, 18.92], [-2.01, 2.83, 20.91], [-4.0, 1.53, 20.94], [-3.98, 0.0, 22.97], [-2.0, 4.13, 22.89], [-1.96, 2.84, 24.87], [-3.98, 1.51, 25.0], [-0.01, 5.27, 7.35], [-6.0, 3.94, 6.77], [-6.0, 2.82, 8.86], [-0.0, 1.53, 8.91], [-8.0, 5.67, 10.95], [-6.0, 4.11, 10.9], [-6.0, 2.84, 12.92], [0.0, 1.55, 12.92], [0.0, 0.0, 14.92], [-6.0, 4.14, 14.92], [-6.0, 2.84, 16.92], [0.0, 1.55, 16.92], [0.0, 0.0, 18.92], [-6.0, 4.14, 18.92], [-5.99, 2.85, 20.92], [-8.0, 1.55, 20.93], [-0.03, 5.68, 22.93], [-6.01, 4.16, 22.9], [-6.02, 2.74, 24.79], [-0.03, 1.39, 25.03], [-5.76, 1.81, 45.09], [-1.88, 1.22, 44.93], [-0.18, 4.88, 44.9], [-3.82, 2.49, 44.35], [-5.92, 5.46, 44.44], [-1.81, 5.27, 44.11], [-7.76, 2.52, 44.45], [-3.58, 4.84, 44.49], [-1.62, 3.49, 43.31], [-6.34, 3.6, 42.84], [-1.69, 0.28, 42.42], [-6.53, 0.84, 42.41], [-4.15, 2.01, 42.09], [-7.83, 4.89, 41.43], [-1.91, 2.35, 41.42], [-5.95, 2.37, 41.46], [-3.92, 5.56, 41.15], [-7.73, 2.65, 40.76], [-5.34, 3.93, 40.42], [-2.37, 4.15, 40.15], [-5.52, 1.34, 39.84], [-2.49, 1.09, 39.55], [-0.14, 5.49, 39.27], [-3.97, 2.67, 38.71], [-5.93, 5.19, 38.62], [-1.93, 5.2, 38.62], [-7.89, 2.03, 38.53], [-3.72, 4.9, 37.97], [-1.37, 3.61, 37.69], [-6.34, 3.35, 37.41], [-1.5, 0.52, 37.05], [-6.48, 0.76, 36.77], [-4.12, 2.06, 36.48], [-7.96, 4.88, 35.92], [-1.92, 2.35, 35.84], [-5.91, 2.35, 35.84], [-3.87, 5.51, 35.75], [-7.71, 2.65, 35.19], [-5.35, 3.94, 34.9], [-2.33, 4.19, 34.62], [-5.49, 1.34, 34.26], [-2.46, 1.09, 33.98], [-0.1, 5.49, 33.69], [-3.93, 2.67, 33.14], [-5.9, 5.19, 33.05], [-1.9, 5.2, 33.05], [-7.85, 2.03, 32.96], [-3.69, 4.9, 32.4], [-1.34, 3.61, 32.12], [-6.31, 3.35, 31.83], [-1.41, 0.57, 31.53], [-6.37, 0.71, 31.19], [-4.1, 2.08, 30.82], [-7.9, 4.9, 30.35], [-1.93, 2.36, 30.31], [-5.94, 2.36, 30.24], [-4.17, 5.48, 30.17], [-7.77, 2.58, 29.74], [-5.52, 3.93, 29.3], [-2.15, 4.47, 29.32], [-5.56, 1.35, 28.66], [-2.05, 1.42, 28.08], [-0.08, 5.14, 27.98], [-4.16, 2.84, 27.51], [-5.99, 5.61, 26.91], [-1.96, 5.31, 27.7], [-7.91, 2.8, 27.47], [-3.77, 5.14, 27.51], [-1.8, 3.89, 26.38], [-6.05, 3.49, 26.38]], "largest_force_eV_per_A": 0.046}, "run_times": ["structure search with the learned potential PET-MAD and D3 (110 atoms): 249 s on 16 vCPUs (Intel Xeon).", "r²SCAN+rVV10 potentials and edges of a bulk crystal in our DFT code, 2 runs (4 to 20 atoms): 5 to 10 s each on 16 vCPUs (AMD EPYC, Intel Xeon).", "HSE06 band edges of a bulk crystal in our DFT code (4 atoms): 7 s on 16 vCPUs (AMD EPYC).", "HSE06 band edges of a bulk crystal in our DFT code (20 atoms): 14 s on 60 vCPUs (Intel Xeon).", "r²SCAN+rVV10 relaxation of a slab in our DFT code, 7 runs (40 to 110 atoms): 33 to 366 s each on 16 vCPUs (AMD EPYC, Intel Xeon).", "r²SCAN+rVV10 single point of a slab in our DFT code, 7 runs (40 to 110 atoms): 20 to 154 s each on 16 vCPUs (AMD EPYC, Intel Xeon)."]}